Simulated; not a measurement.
{"material": "Pm-3m ScF₃(110) on P4₁2₁2 SiO₂(100)", "family": "junctions of semiconductors and insulators", "design": {"substrate": "SiO2 P4_12_12", "film": "ScF3", "fit": 1}, "method": "One abrupt interface between two stoichiometric slabs in vacuum, at 0 K, with the film strained to the substrate. Indices are on the axes of each space group's standard setting. Each crystal was relaxed beforehand in r²SCAN+rVV10 in VASP. The learned potential PET-MAD ranked its faces and endings, and with D3 chose the arrangement, and but for magnetic metals and some other magnets set the film's thinning and inner displacements and each slab's far face, which DFT holds as they are. r²SCAN+rVV10 in our DFT code (PAW, 480 eV, dipole correction) relaxed up to 6 Å on each side of the interface, and the same atoms of each slab alone, for up to three pairs of endings. The values are those of the pair whose joined cell has the lowest energy in that DFT, once their unlike far faces are allowed for. The joined cells have the same atoms, and what one far face costs more than another is taken from single points of the same method, on slabs as wide as one repeat of the ending, which have those far faces, as the potential relaxed them, under the same top. Band edges are those of the unstrained bulk crystals in HSE06, plus any spin–orbit shift, lined up by the atoms' potentials in each slab's middle, and followed to the interface along any field there.", "check_against_measurements": {"summary": "The valence offsets were compared with published measurements on 103 pairs, whatever face was measured, and the conduction offsets on 40, many of them derived from measured gaps. They were 0.91 and 0.93 eV off (root mean square). Half of the valence offsets were within 0.38 eV, but 19 missed by over 1 eV, and the worst by 3.9 eV. Sorted afterwards, those with a face that is said to be made neutral by a partly filled plane, or with a warning of a field, did no better than predicting no change, and those with a gap of over 6 eV were about 1.2 eV off. The work and the dipole are unchecked. About a fifth of the library was added after this comparison: most of its magnets, ordered alloys and semimetals, every crystal of over 24 atoms, and those with Pr, Nd or a noble gas.", "properties": {"valence offset": {"bar": "missed, with a mean error in a change of 0.92 eV, against a bar of 0.35 and 1.76 for predicting no change", "least_change_taken_as_resolved": "0.95 eV"}, "conduction offset": {"bar": "missed, with a mean error in a change of 0.70 eV, against a bar of 0.35 and 1.42 for predicting no change", "least_change_taken_as_resolved": "0.95 eV"}}}, "warnings": ["Nothing tests how far the two crystals would react in time, or whether this interface could be grown. Other faces, endings or oxygen contents can give very different values."], "caution": "Some of these results are doubtful; see the notes after them.", "substrate": {"formula": "SiO2", "space_group": "P4_12_12", "lattice_lengths_A": [4.954, 4.954, 6.855], "face": "(100)", "cells_in_the_ending": 1, "outer_planes_before_relaxing": "O, SiO at 0.5 Å, SiO at 0.8 Å, O at 1.3 Å", "on_the_relaxed_bare_face": "each element's outermost atom lies at a depth of 0.0 Å for O and 0.9 Å for Si", "hse06_gap_eV": 7.56, "r2scan_rvv10_gap_without_spin_orbit_coupling_eV": 6.27, "spin_orbit_coupling_included": false, "bare_ionisation_energy_eV": null, "bare_electron_affinity_eV": null}, "film": {"formula": "ScF3", "space_group": "Pm-3m", "lattice_lengths_A": [4.032, 4.032, 4.032], "face": "(110)", "cells_in_the_ending": 1, "outer_planes_before_relaxing": "F, ScF at 1.4 Å, F₂ at 2.9 Å (the cut goes through a plane of F₂, and leaves it partly filled, with F)", "on_the_relaxed_bare_face": "each element's outermost atom lies at a depth of 0.0 Å for F and 1.8 Å for Sc", "note": "The lattice lengths are the unstrained crystal's, and the bare levels the strained film's.", "hse06_gap_eV": 8.79, "r2scan_rvv10_gap_without_spin_orbit_coupling_eV": 6.98, "spin_orbit_coupling_included": false, "bare_ionisation_energy_eV": 12.94, "bare_electron_affinity_eV": 4.14}, "fit": "3 cells of ScF₃(110) on 2 of SiO₂(100), with [1-11] along [001], in 67.9 Å² and 180 atoms; the film is strained by +0.3% and −1.8% in the plane and +1.0% along its normal", "values": {"valence_offset_eV": -1.69, "conduction_offset_eV": -0.46, "work_of_separation_J_per_m2": null, "shortest_distance_across_A": 1.62, "interface_dipole_eV": null, "alignment": "staggered (type II), with the lower conduction edge in ScF₃ and the higher valence edge in SiO₂"}, "standard_errors": {}, "definitions": {"valence_offset_eV": "The film's valence edge less the substrate's.", "conduction_offset_eV": "The film's conduction edge less the substrate's.", "work_of_separation_J_per_m2": "The energy to part the interface into two relaxed slabs, with the film still strained.", "shortest_distance_across_A": "The shortest distance between an atom of the substrate and one of the film.", "interface_dipole_eV": "How far joining raises the film's levels against the substrate's, from where a common vacuum level puts them."}, "search": ["SiO₂ ends, before relaxing and in one cell of its face, in O, SiO at 0.5 Å, SiO at 0.8 Å, O at 1.3 Å", "ScF₃ ends, before relaxing and in one cell of its face, in F, ScF at 1.4 Å, F₂ at 2.9 Å (the cut goes through a plane of F₂, and leaves it partly filled, with F)"], "other_endings": null, "bonding": "shortest distance across 1.62 Å (F–Si, the film's atom first); contacts within 1.17 times their covalent radii and 0.7 Å of both atoms' shortest: F–Si 2.9 per nm² at 1.62–1.63 Å, Sc–O 2.9 per nm² at 1.94–1.96 Å", "structure": {"cell_A": [[0.0, 6.855, 0.0], [-9.907, 0.0, 0.0], [0.0, 0.0, 53.76]], "symbols": "O Si O O Si O O Si O O Si O O Si O O Si O O Si O O Si O O Si O O Si O O Si O O Si O O Si O O Si O O Si O O Si O O Si O O Si O O Si O O Si O O Si O O Si O O Si O O Si O O Si O O Si O O Si O O Si O O Si O O Si O O Si O O Si O F Sc F F F Sc F F F Sc F F F Sc F F F Sc F F F Sc F F F Sc F F F Sc F F F Sc F F F Sc F F F Sc F F F Sc F F F Sc F F F Sc F F F Sc F F F Sc F F F Sc F F F Sc F F F Sc F F F Sc F F F Sc F F", "substrate_atoms": 96, "positions_from_the_learned_potential_A": [[-3.82, 3.57, 7.05], [-0.87, 6.59, 7.86], [-4.32, 6.29, 7.53], [-1.91, 5.47, 7.61], [-3.46, 4.84, 7.81], [-1.29, 1.18, 8.32], [-3.61, 4.76, 9.47], [-1.52, 1.76, 9.85], [-3.05, 2.18, 10.04], [-0.56, 3.01, 10.13], [-3.98, 3.47, 10.35], [-1.16, 0.46, 10.75], [-3.78, 3.88, 11.9], [-0.96, 0.0, 12.3], [-4.38, 6.41, 12.51], [-1.91, 5.59, 12.64], [-3.44, 5.14, 12.85], [-1.3, 1.26, 13.24], [-3.65, 4.69, 14.38], [-1.51, 1.71, 14.77], [-3.05, 2.16, 14.98], [-0.57, 2.98, 15.11], [-3.99, 3.43, 15.32], [-1.17, 0.45, 15.72], [-3.78, 3.88, 16.86], [-0.96, 0.0, 17.25], [-4.38, 6.41, 17.46], [-1.91, 5.59, 17.59], [-3.44, 5.14, 17.8], [-1.3, 1.26, 18.19], [-3.65, 4.69, 19.33], [-1.51, 1.71, 19.73], [-3.05, 2.16, 19.94], [-0.57, 2.98, 20.07], [-3.99, 3.43, 20.28], [-1.11, 0.49, 20.68], [-3.78, 3.82, 21.82], [-0.88, 6.74, 22.15], [-4.23, 6.39, 22.18], [-1.74, 5.37, 22.22], [-3.29, 5.15, 22.59], [-1.44, 0.85, 23.29], [-3.43, 4.9, 24.19], [-1.63, 1.65, 24.68], [-3.12, 2.29, 24.65], [-0.59, 2.9, 24.55], [-4.05, 3.57, 24.84], [-1.4, 0.78, 25.99], [-8.77, 3.57, 7.05], [-5.82, 6.59, 7.86], [-9.28, 6.29, 7.53], [-6.87, 5.47, 7.61], [-8.42, 4.84, 7.81], [-6.24, 1.18, 8.32], [-8.56, 4.76, 9.47], [-6.47, 1.76, 9.85], [-8.0, 2.18, 10.04], [-5.52, 3.01, 10.13], [-8.93, 3.47, 10.35], [-6.11, 0.46, 10.75], [-8.73, 3.88, 11.9], [-5.92, 0.0, 12.3], [-9.34, 6.41, 12.51], [-6.86, 5.59, 12.64], [-8.39, 5.14, 12.85], [-6.26, 1.26, 13.24], [-8.6, 4.69, 14.38], [-6.47, 1.71, 14.77], [-8.0, 2.16, 14.98], [-5.52, 2.98, 15.11], [-8.94, 3.43, 15.32], [-6.13, 0.45, 15.72], [-8.73, 3.88, 16.86], [-5.92, 0.0, 17.25], [-9.34, 6.41, 17.46], [-6.86, 5.59, 17.59], [-8.39, 5.14, 17.8], [-6.26, 1.26, 18.19], [-8.6, 4.69, 19.33], [-6.47, 1.71, 19.73], [-8.0, 2.16, 19.94], [-5.52, 2.98, 20.07], [-8.94, 3.43, 20.28], [-6.15, 0.54, 20.79], [-8.71, 3.86, 21.8], [-5.79, 6.79, 22.24], [-9.22, 6.42, 22.34], [-6.75, 5.5, 22.45], [-8.29, 5.15, 22.7], [-6.01, 0.91, 23.5], [-8.59, 4.69, 24.22], [-6.32, 1.91, 24.73], [-7.93, 2.16, 24.68], [-5.55, 3.32, 24.34], [-9.01, 3.31, 24.9], [-5.77, 1.56, 26.18], [-1.34, 0.9, 46.71], [-1.74, 0.31, 45.02], [-3.54, 1.25, 44.99], [-9.29, 3.56, 43.79], [-0.96, 1.39, 43.59], [-0.09, 2.58, 42.21], [-1.74, 3.73, 42.19], [-0.92, 1.44, 40.78], [-9.18, 3.73, 40.78], [-1.74, 0.3, 39.34], [-3.4, 1.44, 39.34], [-9.18, 3.73, 37.9], [-0.92, 1.44, 37.9], [-0.09, 2.58, 36.46], [-1.74, 3.73, 36.46], [-0.92, 1.44, 35.02], [-9.18, 3.73, 35.02], [-1.74, 0.3, 33.58], [-3.4, 1.44, 33.58], [-9.18, 3.73, 32.14], [-0.92, 1.44, 32.14], [-0.07, 2.6, 30.7], [-1.74, 3.72, 30.66], [-0.83, 1.45, 29.18], [-9.12, 3.67, 29.28], [-1.71, 0.31, 27.85], [-3.4, 1.42, 27.86], [-9.06, 3.59, 26.5], [-4.64, 3.18, 46.71], [-5.05, 2.6, 45.02], [-6.84, 3.54, 44.99], [-2.69, 5.85, 43.79], [-4.26, 3.67, 43.59], [-3.39, 4.87, 42.21], [-5.04, 6.01, 42.19], [-4.22, 3.73, 40.78], [-2.57, 6.01, 40.78], [-5.05, 2.58, 39.34], [-6.7, 3.73, 39.34], [-2.57, 6.01, 37.9], [-4.22, 3.73, 37.9], [-3.4, 4.87, 36.46], [-5.05, 6.01, 36.46], [-4.22, 3.73, 35.02], [-2.57, 6.01, 35.02], [-5.05, 2.58, 33.58], [-6.7, 3.73, 33.58], [-2.57, 6.01, 32.14], [-4.22, 3.73, 32.14], [-3.42, 4.84, 30.66], [-5.05, 6.01, 30.7], [-4.27, 3.65, 29.28], [-2.7, 5.93, 29.1], [-5.15, 2.44, 27.82], [-6.65, 3.79, 27.82], [-4.09, 3.88, 26.44], [-7.95, 5.47, 46.71], [-8.35, 4.88, 45.02], [-0.23, 5.82, 44.99], [-5.99, 1.28, 43.79], [-7.56, 5.96, 43.59], [-6.69, 0.3, 42.21], [-8.35, 1.44, 42.19], [-7.52, 6.01, 40.78], [-5.87, 1.44, 40.78], [-8.35, 4.87, 39.34], [-0.09, 6.01, 39.34], [-5.87, 1.44, 37.9], [-7.52, 6.01, 37.9], [-6.7, 0.3, 36.46], [-8.35, 1.44, 36.46], [-7.52, 6.01, 35.02], [-5.87, 1.44, 35.02], [-8.35, 4.87, 33.58], [-0.09, 6.01, 33.58], [-5.87, 1.44, 32.14], [-7.52, 6.01, 32.14], [-6.7, 0.3, 30.76], [-8.35, 1.45, 30.78], [-7.63, 6.0, 29.45], [-5.98, 1.35, 29.22], [-8.28, 5.01, 27.9], [-0.25, 5.8, 27.86], [-7.67, 6.15, 26.57]], "relaxed_positions_A": [[-3.82, 3.57, 7.05], [-0.87, 6.59, 7.86], [-4.32, 6.29, 7.53], [-1.91, 5.47, 7.61], [-3.46, 4.84, 7.81], [-1.29, 1.18, 8.32], [-3.61, 4.76, 9.47], [-1.52, 1.76, 9.85], [-3.05, 2.18, 10.04], [-0.56, 3.01, 10.13], [-3.98, 3.47, 10.35], [-1.16, 0.46, 10.75], [-3.78, 3.88, 11.9], [-0.96, 0.0, 12.3], [-4.38, 6.41, 12.51], [-1.91, 5.59, 12.64], [-3.44, 5.14, 12.85], [-1.3, 1.26, 13.24], [-3.65, 4.69, 14.38], [-1.51, 1.71, 14.77], [-3.05, 2.16, 14.98], [-0.57, 2.98, 15.11], [-3.99, 3.43, 15.32], [-1.17, 0.45, 15.72], [-3.78, 3.88, 16.86], [-0.96, 0.0, 17.25], [-4.38, 6.41, 17.46], [-1.91, 5.59, 17.59], [-3.44, 5.14, 17.8], [-1.3, 1.26, 18.19], [-3.65, 4.69, 19.33], [-1.51, 1.71, 19.73], [-3.05, 2.16, 19.94], [-0.57, 2.98, 20.07], [-3.99, 3.43, 20.28], [-1.12, 0.48, 20.68], [-3.79, 3.82, 21.83], [-0.88, 6.74, 22.15], [-4.23, 6.39, 22.18], [-1.74, 5.37, 22.23], [-3.29, 5.15, 22.59], [-1.45, 0.85, 23.28], [-3.43, 4.89, 24.19], [-1.63, 1.65, 24.67], [-3.13, 2.28, 24.65], [-0.6, 2.91, 24.56], [-4.06, 3.57, 24.84], [-1.4, 0.78, 25.98], [-8.77, 3.57, 7.05], [-5.82, 6.59, 7.86], [-9.28, 6.29, 7.53], [-6.87, 5.47, 7.61], [-8.42, 4.84, 7.81], [-6.24, 1.18, 8.32], [-8.56, 4.76, 9.47], [-6.47, 1.76, 9.85], [-8.0, 2.18, 10.04], [-5.52, 3.01, 10.13], [-8.93, 3.47, 10.35], [-6.11, 0.46, 10.75], [-8.73, 3.88, 11.9], [-5.92, 0.0, 12.3], [-9.34, 6.41, 12.51], [-6.86, 5.59, 12.64], [-8.39, 5.14, 12.85], [-6.26, 1.26, 13.24], [-8.6, 4.69, 14.38], [-6.47, 1.71, 14.77], [-8.0, 2.16, 14.98], [-5.52, 2.98, 15.11], [-8.94, 3.43, 15.32], [-6.13, 0.45, 15.72], [-8.73, 3.88, 16.86], [-5.92, 0.0, 17.25], [-9.34, 6.41, 17.46], [-6.86, 5.59, 17.59], [-8.39, 5.14, 17.8], [-6.26, 1.26, 18.19], [-8.6, 4.69, 19.33], [-6.47, 1.71, 19.73], [-8.0, 2.16, 19.94], [-5.52, 2.98, 20.07], [-8.94, 3.43, 20.28], [-6.15, 0.54, 20.78], [-8.71, 3.86, 21.81], [-5.8, 6.79, 22.24], [-9.22, 6.42, 22.34], [-6.75, 5.5, 22.46], [-8.29, 5.14, 22.7], [-6.02, 0.91, 23.49], [-8.58, 4.7, 24.23], [-6.32, 1.9, 24.73], [-7.93, 2.16, 24.69], [-5.56, 3.33, 24.34], [-9.01, 3.31, 24.9], [-5.75, 1.55, 26.17], [-1.34, 0.9, 46.7], [-1.74, 0.32, 45.01], [-3.53, 1.26, 44.99], [-9.29, 3.56, 43.78], [-0.95, 1.39, 43.58], [-0.09, 2.59, 42.2], [-1.74, 3.73, 42.18], [-0.92, 1.45, 40.77], [-9.17, 3.73, 40.77], [-1.74, 0.3, 39.33], [-3.39, 1.45, 39.33], [-9.17, 3.73, 37.89], [-0.92, 1.45, 37.89], [-0.09, 2.59, 36.45], [-1.74, 3.73, 36.45], [-0.92, 1.45, 35.01], [-9.17, 3.73, 35.01], [-1.74, 0.3, 33.57], [-3.39, 1.45, 33.57], [-9.17, 3.73, 32.13], [-0.92, 1.45, 32.13], [-0.07, 2.61, 30.69], [-1.74, 3.73, 30.65], [-0.82, 1.45, 29.17], [-9.11, 3.68, 29.27], [-1.71, 0.32, 27.84], [-3.39, 1.43, 27.88], [-9.06, 3.59, 26.5], [-4.64, 3.19, 46.7], [-5.04, 2.6, 45.01], [-6.83, 3.54, 44.99], [-2.69, 5.85, 43.78], [-4.26, 3.68, 43.58], [-3.39, 4.87, 42.2], [-5.04, 6.02, 42.18], [-4.22, 3.73, 40.77], [-2.57, 6.02, 40.77], [-5.04, 2.59, 39.33], [-6.69, 3.73, 39.33], [-2.57, 6.02, 37.89], [-4.22, 3.73, 37.89], [-3.39, 4.87, 36.45], [-5.04, 6.02, 36.45], [-4.22, 3.73, 35.01], [-2.57, 6.02, 35.01], [-5.04, 2.59, 33.57], [-6.69, 3.73, 33.57], [-2.57, 6.02, 32.13], [-4.22, 3.73, 32.13], [-3.41, 4.84, 30.66], [-5.04, 6.02, 30.7], [-4.27, 3.66, 29.28], [-2.7, 5.94, 29.1], [-5.14, 2.44, 27.81], [-6.64, 3.79, 27.8], [-4.09, 3.87, 26.44], [-7.94, 5.47, 46.7], [-8.34, 4.89, 45.01], [-0.23, 5.83, 44.99], [-5.99, 1.28, 43.78], [-7.56, 5.96, 43.58], [-6.69, 0.3, 42.2], [-8.34, 1.45, 42.18], [-7.52, 6.02, 40.77], [-5.87, 1.45, 40.77], [-8.35, 4.87, 39.33], [-0.09, 6.02, 39.33], [-5.87, 1.45, 37.89], [-7.52, 6.02, 37.89], [-6.69, 0.3, 36.45], [-8.35, 1.45, 36.45], [-7.52, 6.02, 35.01], [-5.87, 1.45, 35.01], [-8.35, 4.87, 33.57], [-0.09, 6.02, 33.57], [-5.87, 1.45, 32.13], [-7.52, 6.02, 32.13], [-6.7, 0.31, 30.75], [-8.35, 1.45, 30.77], [-7.62, 6.0, 29.44], [-5.98, 1.36, 29.22], [-8.27, 5.01, 27.89], [-0.25, 5.8, 27.88], [-7.69, 6.14, 26.55]], "largest_force_eV_per_A": 0.026}, "notes_on_the_results": {"warnings": ["Alone, the slab of SiO₂ has states deep in its gap, as a face that isn't fully reconstructed does. Its bare levels, the dipole and the work may therefore be far from a real surface's, and so may the line-up where the crystals hardly bond.", "ScF₃'s bare levels, and so the dipole, are those of its partly filled plane, and may be far from a real surface's. So may the line-up, where the crystals hardly bond.", "The joined cell has rearranged, moving an atom of O in SiO₂ by 1.3 Å and an atom of F in ScF₃ by 2.8 Å, and another search could end elsewhere.", "Alone, the slab of SiO₂ has rearranged, moving an atom of O by 2.1 Å. Its bare levels are that slab's, and the work is measured against it.", "Alone, the slab of ScF₃ has rearranged, moving an atom of F by 1.7 Å. Its bare levels are that slab's, and the work is measured against it.", "The comparison with measurements ranked the pairs of endings by their works of separation less the learned potential's costs of cutting their faces, and wasn't repeated with this ranking."], "why_null": "Values of bare_ionisation_energy_eV, bare_electron_affinity_eV, work_of_separation_J_per_m2, interface_dipole_eV and other_endings that aren't known to be sound are left out."}, "run_times": ["structure search with the learned potential PET-MAD and D3 (180 atoms): 773 s on 16 vCPUs (AMD EPYC).", "r²SCAN+rVV10 potentials and edges of a bulk crystal in our DFT code, 2 runs (4 to 12 atoms): 4 to 6 s each on 16 vCPUs (AMD EPYC).", "HSE06 band edges of a bulk crystal in our DFT code, 2 runs (4 to 12 atoms): 5 to 8 s each on 16 vCPUs (AMD EPYC).", "r²SCAN+rVV10 relaxation of a slab in our DFT code, 5 runs (84 to 180 atoms): 62 to 200 s each on 16 vCPUs (AMD EPYC).", "r²SCAN+rVV10 single point of a slab in our DFT code, 5 runs (84 to 180 atoms): 35 to 179 s each on 16 vCPUs (AMD EPYC, Intel Xeon).", "r²SCAN+rVV10 single points of two or three slabs that differ in their far faces, for the ranking, in our DFT code (48 atoms): 52 s on 16 vCPUs (Intel Xeon).", "HSE06 band edges of SiO₂, at listed points and over the zone, in our DFT code (12 atoms): 13 s on 16 vCPUs (AMD EPYC).", "HSE06 band edges of ScF₃, at listed points and over the zone, in our DFT code (4 atoms): 10 s on 16 vCPUs (Intel Xeon)."]}